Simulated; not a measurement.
{"material": "amorphous Si₆₃Sc₂₇Ti₁₀ oxynitride with 19% N", "family": "silicate, aluminate and oxynitride glasses", "design": {"Al": 0, "Mg": 0, "Sr": 0, "La": 0, "Y": 0, "Sc": 27, "Ta": 0, "Ti": 10, "nitrogen": 19}, "nominal_atomic_percent": {"Si": 23.31, "Sc": 9.99, "Ti": 3.7, "O": 51.03, "N": 11.97}, "method": "One small cell of this glass, which a learned potential quenched from the melt. r²SCAN in the DFT code relaxed the atoms without spin, in a cell whose volume the potential had set, and HSE06 was run on the result. A gap lies between a cell's highest filled and lowest empty levels at Γ, so tail and defect states count. The formation energy is from the elements' crystals and O₂ and N₂ molecules, with no correction. The quench is many orders of magnitude faster than any real melt's, and the glass has no hydrogen or pores, so a deposited film may be denser or lighter. This composition may crystallise, unmix or lose nitrogen when it is really melted.", "check_against_measurements": "None of these values has been checked against measurements.", "atoms_in_the_cell": {"N": 9, "O": 41, "Sc": 7, "Si": 19, "Ti": 3}, "shows_crystalline_order": false, "formation_energy_ev_per_atom": -2.741, "r2scan_gap_ev": 1.824, "hse06_gap_ev": 2.907, "relaxation": {"converged": true, "steps": 8, "energy_change_ev": -0.156, "largest_force_left_ev_per_angstrom": 0.045}, "structure_from_the_learned_potential": {"cubic_cell_side_angstrom": 10.121, "positions_angstrom": {"N": [[6.857, 6.506, 4.716], [2.64, 3.486, 0.42], [0.825, 7.721, 1.686], [1.389, 2.338, 3.354], [7.479, 6.218, 1.875], [1.765, 4.982, 2.824], [0.22, 4.834, 7.298], [7.907, 1.2, 0.138], [2.316, 4.147, 5.405]], "O": [[6.028, 6.413, 7.289], [10.023, 4.311, 1.021], [6.245, 10.021, 5.118], [2.018, 6.628, 6.537], [0.298, 10.027, 3.126], [9.504, 9.205, 10.041], [8.81, 1.954, 2.645], [2.177, 5.85, 0.345], [4.317, 9.965, 9.726], [6.13, 8.181, 2.68], [0.508, 1.287, 0.884], [9.85, 4.208, 4.621], [4.067, 3.131, 3.136], [6.283, 7.526, 9.789], [1.97, 8.94, 9.677], [4.874, 2.367, 9.611], [3.301, 1.034, 1.768], [8.391, 0.033, 6.747], [8.78, 8.052, 3.463], [8.562, 6.89, 7.052], [8.369, 5.343, 9.204], [4.056, 7.648, 8.547], [3.532, 6.876, 4.345], [7.804, 4.567, 6.359], [3.026, 8.937, 6.024], [4.715, 5.526, 2.334], [6.199, 1.259, 2.249], [2.958, 4.626, 8.01], [1.249, 7.892, 4.25], [3.224, 1.498, 7.462], [6.209, 9.089, 7.732], [10.107, 1.12, 8.501], [3.908, 7.866, 1.131], [9.232, 2.443, 6.407], [4.762, 5.121, 9.948], [6.194, 1.421, 7.363], [3.554, 0.855, 4.337], [0.837, 0.496, 6.112], [0.265, 7.011, 9.049], [5.103, 3.932, 5.868], [7.075, 3.496, 1.3]], "Sc": [[4.738, 2.951, 7.41], [4.901, 3.578, 1.28], [4.247, 4.831, 4.399], [6.064, 0.763, 9.311], [2.612, 6.825, 2.416], [5.375, 9.991, 3.401], [2.921, 1.44, 9.945]], "Si": [[2.457, 7.588, 5.336], [0.594, 8.133, 0.07], [0.184, 8.409, 3.075], [6.773, 0.072, 6.609], [3.041, 1.864, 3.119], [5.684, 7.607, 8.291], [7.384, 7.2, 3.336], [0.219, 1.392, 2.532], [1.494, 4.517, 1.232], [1.266, 3.959, 4.083], [9.432, 6.052, 8.164], [1.863, 5.02, 6.772], [9.477, 0.694, 9.941], [3.547, 8.544, 9.808], [3.204, 4.85, 9.615], [9.667, 1.006, 6.933], [7.537, 1.923, 1.619], [7.293, 6.134, 6.251], [9.305, 4.019, 6.16]], "Ti": [[2.642, 0.578, 6.02], [5.679, 6.774, 1.286], [8.286, 4.915, 0.838]]}}, "structure_relaxed_by_dft": {"cubic_cell_side_angstrom": 10.121, "positions_angstrom": {"N": [[6.866, 6.496, 4.711], [2.652, 3.479, 0.423], [0.805, 7.746, 1.686], [1.39, 2.381, 3.314], [7.507, 6.23, 1.874], [1.785, 5.007, 2.818], [0.194, 4.846, 7.275], [7.91, 1.203, 0.145], [2.3, 4.182, 5.389]], "O": [[6.008, 6.401, 7.271], [10.035, 4.31, 1.024], [6.213, 10.003, 5.15], [2.011, 6.645, 6.548], [0.305, 10.05, 3.141], [9.508, 9.206, 10.02], [8.818, 1.964, 2.654], [2.171, 5.841, 0.324], [4.286, 9.961, 9.717], [6.164, 8.191, 2.701], [0.507, 1.281, 0.878], [9.829, 4.224, 4.6], [4.07, 3.136, 3.115], [6.281, 7.514, 9.793], [1.97, 8.881, 9.654], [4.881, 2.343, 9.642], [3.287, 0.986, 1.805], [8.392, 0.018, 6.735], [8.789, 8.073, 3.481], [8.521, 6.894, 7.082], [8.338, 5.326, 9.231], [4.067, 7.649, 8.536], [3.537, 6.869, 4.344], [7.79, 4.565, 6.373], [3.06, 8.932, 6.014], [4.772, 5.52, 2.3], [6.232, 1.196, 2.266], [2.943, 4.622, 7.991], [1.28, 7.897, 4.221], [3.253, 1.495, 7.413], [6.22, 9.074, 7.744], [10.091, 1.128, 8.488], [3.918, 7.855, 1.124], [9.215, 2.439, 6.383], [4.754, 5.112, 9.896], [6.215, 1.41, 7.399], [3.538, 0.876, 4.34], [0.843, 0.529, 6.092], [0.227, 6.984, 9.069], [5.081, 3.891, 5.85], [7.06, 3.486, 1.342]], "Sc": [[4.751, 2.949, 7.401], [4.905, 3.66, 1.285], [4.259, 4.828, 4.39], [6.052, 0.752, 9.339], [2.588, 6.855, 2.437], [5.383, 9.986, 3.426], [2.953, 1.441, 10.015]], "Si": [[2.465, 7.583, 5.331], [0.581, 8.119, 0.062], [0.186, 8.434, 3.083], [6.772, 0.061, 6.629], [3.035, 1.884, 3.123], [5.689, 7.588, 8.289], [7.423, 7.192, 3.353], [0.222, 1.408, 2.527], [1.51, 4.522, 1.234], [1.251, 3.996, 4.074], [9.392, 6.041, 8.171], [1.842, 5.029, 6.767], [9.473, 0.694, 9.931], [3.548, 8.527, 9.801], [3.195, 4.843, 9.592], [9.657, 1.011, 6.922], [7.544, 1.91, 1.635], [7.284, 6.132, 6.244], [9.285, 4.02, 6.133]], "Ti": [[2.641, 0.562, 6.018], [5.715, 6.834, 1.315], [8.308, 4.896, 0.862]]}}, "run_times": ["a learned potential's quench at 7 K/ps in LAMMPS, 4 melts to a run, 4 runs (400 atoms): 3,738 to 4,375 s each on 4 vCPUs (AMD EPYC).", "a learned potential's quench of 6 small cells in LAMMPS (81 atoms): 361 s on 4 vCPUs (AMD EPYC).", "r²SCAN relaxation, 6 runs (79 to 81 atoms): 25 to 68 s each on 16 vCPUs (AMD EPYC, Intel Xeon).", "r²SCAN single point, 6 runs (79 to 81 atoms): 6 to 19 s each on 16 vCPUs (AMD EPYC, Intel Xeon).", "HSE06 single point, 6 runs (79 to 81 atoms): 13 to 21 s each on 16 vCPUs (AMD EPYC)."]}